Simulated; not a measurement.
{"formula": "Pt4SnSb3", "space_group": "Pmm2", "property": "Bader charges", "method": {"name": "r²SCAN, with Bader's analysis of the density", "program": "our DFT code", "known_error": "In our tests on over 100 crystals, our DFT code's and VASP's mean charges of an element differed by 0.01 e in the median, and by about 0.3 e at most, in perchlorates, where our DFT code's match a calculation with all the electrons."}, "notes": ["A Bader charge is not an oxidation state: in a salt it's usually smaller, and in an alloy it also counts how the atoms share the space.", "Our own script averages the atoms' charges, and gives any maximum of the density on a bond between two like atoms of a non-metal or metalloid to those atoms.", "Electrons between the atoms, as in an electride, count as an atom's unless the density has a maximum there.", "The values leave out spin–orbit coupling."], "structure": {"cell": {"a": 4.167, "b": 5.505, "c": 7.222}, "sites": [["Pt", "2g", 0, 0.2505, 0], ["Pt", "2h", 0.5, 0.2496, 0.4987], ["Sn", "1a", 0, 0, 0.3321], ["Sb", "1b", 0, 0.5, 0.6641], ["Sb", "1c", 0.5, 0, 0.8329], ["Sb", "1d", 0.5, 0.5, 0.1688]], "relaxed_in": "r²SCAN", "starting_structure": "a guess, made by putting other elements into another crystal's structure, and relaxing or resizing it with learned potentials"}, "values": {"mean_charges_e": {"Pt": -0.76, "Sn": 0.94, "Sb": 0.69}, "mean_basin_volumes_Å3": {"Pt": 21.3, "Sn": 18.5, "Sb": 20.6}}, "ground_state": {"method": "r²SCAN", "program": "our DFT code", "energy_above_hull_meV_per_atom": 8, "magnetic_order": "none"}, "run_times": {"this_property": ["Our DFT code, r²SCAN single point with Bader charges (8 atoms, 540 k-points): 45 s on 4 vCPUs (AMD EPYC)."]}}